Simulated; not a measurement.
{"property": "how strain changes a point defect's energies", "host": "crystalline InGaZnO4 with Ga and Zn ordered", "formula": "InGaZnO4", "defect": "Pt on a site of Ga", "symbol": "Pt_Ga", "method": "Plane-wave PAW DFT, in a supercell of 168 sites with one k-point away from Γ, Gaussian smearing of 0.01 eV and no symmetry, at 0 K and without vibrations, dispersion or spin–orbit coupling. Each charge starts from its own lowest site, structure and spin, which a search of many sites, rebonded shapes and random moves had found in r²SCAN and HSE06, without strain. HSE06 relaxed the atoms to 0.005 eV/Å without strain, and to 0.01 at each strain of the series. DD-r²SCAN and r²SCAN each moved the atoms again, without strain. Each method has its own lattice and elastic constants, and its cutoff's middle is 510 eV in HSE06, 570 eV in DD-r²SCAN and 570 eV in r²SCAN. DD-r²SCAN is a dielectric-dependent global hybrid on r²SCAN, whose 24.7% of exact exchange is the inverse of r²SCAN's optical permittivity. Each relaxed cell was searched for lower electronic states, with an open shell's net spin held. A strained one starts from the unstrained structure and magnetic order, so another form may come lower under strain. Dipoles come from the stress less the perfect supercell's, averaged over the defect's own symmetry. Charged formation energies have Kumagai and Oba's correction, with r²SCAN's static permittivity and its slope in the strain. Their dipoles take the band edge's own slope, in place of the program's estimated offset.", "known_error": "Against measurements, and as a share of their mean size, HSE06 missed the volumes of 12 dopants in Si, Ge, GaAs and diamond by 20% on average, the pressure shifts of 16 levels in Si, Ge, GaAs and InP by 19%, and the traceless dipoles of 6 defects in Si and diamond by 26%, with every clear sign right. Most of those levels' shifts are largely the band's own. No other host was checked, and so no oxide or nitride.", "definitions": "Strain and stress are positive in tension. The conventional cell's a lies along x and its b in the plane of x and y, and tensors are listed as xx, yy, zz, yz, xz and xy. The elastic dipole is minus the formation energy's slope in the strain, with the atoms' chemical potentials fixed. The relaxation volume is that energy's slope in the pressure, where 1 Å³ is 6.24 meV/GPa. It's the crystal's change of volume at a fixed number of sites. An atom's listed neighbours are only its nearest, and may leave out bonds that are over about a tenth longer. A charged defect's values depend on where its electrons go, and have the Fermi level tied to the valence band's top unless they name the conduction band. Where a strain splits either edge, dipoles and slopes take its mean, while the series takes the highest valence state and the lowest conduction one. Under biaxial strain the crystal is a film on the named plane with a free face, and under uniaxial stress a bar along the named direction with free sides, both by linear elasticity. The values hold only for the printed form and its copies under the host's symmetry. Any form on an unlike site or along an unlike bond wasn't strained, though it can lie close in energy and have slopes of the other sign.", "notes": ["By the search it can also take the charge +2, at which it wasn't strained.", "All the methods share a supercell and k-point that needn't have the host's symmetry. Where an unpaired electron has nearly equal orbitals to choose from, that can pick one or turn the dipole."], "host_crystal": {"space_group": "P2/m", "a_b_c_Å": {"HSE06": [5.751, 3.292, 8.862], "DD-r²SCAN": [5.718, 3.272, 8.774], "r²SCAN": [5.758, 3.296, 8.828]}, "β_in_HSE06_degrees": 103.1, "volume_per_atom_Å3": {"HSE06": 11.67, "DD-r²SCAN": 11.42, "r²SCAN": 11.65}, "bulk_modulus_GPa": {"HSE06": 171, "DD-r²SCAN": 189, "r²SCAN": 176}, "elastic_constants_in_HSE06_GPa": {"C11": 278, "C12": 146, "C13": 133, "C15": 8, "C22": 283, "C23": 132, "C25": -10, "C33": 206, "C35": 2, "C44": 73, "C46": -11, "C55": 71, "C66": 66}, "band_gap_eV": {"HSE06": 3.03, "DD-r²SCAN": 4.2, "r²SCAN": 1.79}, "gap_under_pressure_meV_per_GPa": {"HSE06": 23.1, "DD-r²SCAN": 23.0, "r²SCAN": 19.7}, "dipole_to_add_per_unit_charge_for_the_conduction_band_in_HSE06_eV": [6.1, 8.3, 1.0, 0.0, 0.0, 0.0]}, "states": [{"charge": 1, "net_spin_μB": 0, "structure_in_HSE06": {"point_group_within_0.1_Å": "m", "in_words": "One Pt has 5 O at 1.94 to 2.03 Å, and lies 0.23 Å from a site of Ga, which in the perfect crystal has 5 neighbours at a mean 1.95 Å.", "nearest_atoms_Å": ["Pt 0.00 0.00 0.00", "O -1.92 0.05 -0.23", "O -0.09 0.01 1.99", "O 0.66 -1.85 -0.12", "O 0.62 1.88 -0.13", "O -0.12 0.00 -2.03"]}, "Bader_charges_and_volumes_in_HSE06": "Pt +1.56 e and 14.6 Å³; the perfect host's Ga +1.99 e and 8.0 Å³; the perfect host's In +1.98 e and 11.6 Å³; the perfect host's O -1.33 e and 13.1 Å³; the perfect host's Zn +1.35 e and 9.8 Å³", "elastic_dipole_eV": {"HSE06": [1.9, 11.6, 8.8, 0.0, 0.6, 0.0], "DD-r²SCAN": [2.1, 12.2, 9.6, 0.0, 0.6, 0.0], "r²SCAN": [2.6, 11.6, 9.4, -0.4, 0.5, -1.0]}, "relaxation_volume_Å3": {"HSE06": 7.3, "DD-r²SCAN": 7.1, "r²SCAN": 7.4}, "relaxation_volume_with_the_Fermi_level_at_the_conduction_band_Å3": {"HSE06": 11.0, "DD-r²SCAN": 10.8, "r²SCAN": 10.6}, "slopes_of_the_formation_energy": {"meV_per_%_of_biaxial_strain": {"(0 0 1)": {"HSE06": -23, "DD-r²SCAN": -26, "r²SCAN": -26}}, "meV_per_%_of_strain_under_uniaxial_stress": {"[1 0 0]": {"HSE06": 56, "DD-r²SCAN": 61, "r²SCAN": 53}}}}, {"charge": 0, "net_spin_μB": 1, "structure_in_HSE06": {"point_group_within_0.04_Å": "m", "in_words": "One Pt has 5 O at 2.02 to 2.19 Å, and lies 0.29 Å from a site of Ga, which in the perfect crystal has 5 neighbours at a mean 1.95 Å. The largest moments, in μB, are 0.60 on Pt and 0.22 on O.", "nearest_atoms_Å": ["Pt 0.00 0.00 0.00", "O -0.14 0.00 2.02", "O 0.65 -1.91 -0.17", "O -0.16 0.00 -2.03", "O 0.64 1.91 -0.16", "O -2.16 0.01 -0.32"]}, "Bader_charges_and_volumes_in_HSE06": "Pt +1.26 e and 16.3 Å³", "elastic_dipole_eV": {"HSE06": [3.3, 13.1, 5.0, 0.0, 1.0, 0.0], "DD-r²SCAN": [3.6, 14.0, 5.5, 0.0, 1.0, 0.0], "r²SCAN": [3.3, 13.0, 5.3, 0.0, 1.0, 0.0]}, "relaxation_volume_Å3": {"HSE06": 6.1, "DD-r²SCAN": 6.0, "r²SCAN": 6.2}, "slopes_of_the_formation_energy": {"meV_per_%_of_biaxial_strain": {"(0 0 1)": {"HSE06": -101, "DD-r²SCAN": -109, "r²SCAN": -99}}, "meV_per_%_of_strain_under_uniaxial_stress": {"[1 0 0]": {"HSE06": 32, "DD-r²SCAN": 35, "r²SCAN": 34}}}}, {"charge": -1, "net_spin_μB": 0, "structure_in_HSE06": {"point_group_within_0.1_Å": "m", "in_words": "One Pt has 4 O at 2.02 to 2.06 Å, and lies 0.46 Å from a site of Ga, which in the perfect crystal has 5 neighbours at a mean 1.95 Å. The host's other largest moves are O by 0.42 Å, O by 0.33 Å and O by 0.31 Å.", "nearest_atoms_Å": ["Pt 0.00 0.00 0.00", "O 0.47 1.96 -0.19", "O 0.48 -1.95 -0.20", "O -0.35 0.00 -2.03", "O -0.26 0.01 2.04", "O -2.67 0.01 -0.42"]}, "Bader_charges_and_volumes_in_HSE06": "Pt +0.88 e and 18.0 Å³", "elastic_dipole_eV": {"HSE06": [6.8, 18.3, 4.3, 0.0, 1.8, 0.0], "DD-r²SCAN": [7.2, 19.2, 4.3, 0.0, 2.0, 0.0], "r²SCAN": [6.2, 17.2, 3.6, 0.0, 2.1, 0.0]}, "relaxation_volume_Å3": {"HSE06": 7.7, "DD-r²SCAN": 7.5, "r²SCAN": 7.2}, "relaxation_volume_with_the_Fermi_level_at_the_conduction_band_Å3": {"HSE06": 4.0, "DD-r²SCAN": 3.8, "r²SCAN": 4.0}, "slopes_of_the_formation_energy": {"meV_per_%_of_biaxial_strain": {"(0 0 1)": {"HSE06": -197, "DD-r²SCAN": -212, "r²SCAN": -191}}, "meV_per_%_of_strain_under_uniaxial_stress": {"[1 0 0]": {"HSE06": 10, "DD-r²SCAN": 15, "r²SCAN": 15}}}}], "levels": [{"transition": "(+1/0)", "above_the_valence_band_eV": {"HSE06": 1.35, "DD-r²SCAN": 1.73, "r²SCAN": 0.54}, "growth_of_its_distance_from_the_valence_band_meV_per_GPa": {"HSE06": -8, "DD-r²SCAN": -6, "r²SCAN": -8}, "growth_of_its_distance_from_the_conduction_band_meV_per_GPa": {"HSE06": 31, "DD-r²SCAN": 29, "r²SCAN": 28}}, {"transition": "(0/-1)", "above_the_valence_band_eV": {"HSE06": 2.44, "DD-r²SCAN": 3.02, "r²SCAN": 1.61}, "growth_of_its_distance_from_the_valence_band_meV_per_GPa": {"HSE06": 10, "DD-r²SCAN": 9, "r²SCAN": 6}, "growth_of_its_distance_from_the_conduction_band_meV_per_GPa": {"HSE06": 13, "DD-r²SCAN": 14, "r²SCAN": 14}}], "agreement_of_the_methods": "Each of the defect's volumes and slopes has 3 methods. Of the 15 that aren't close to zero, they agree on every sign, and their range is a median 10% of the largest size. They agree on the order of the charges' volumes.", "series_in_HSE06": {"hydrostatic_pressure": {"volume_change_%": [-1.5, 0.0, 1.5], "pressure_GPa": [2.68, 0.0, -2.45], "band_gap_eV": [3.092, 3.032, 2.974], "charge_+1": {"change_in_formation_energy_meV": [117, 0, -116], "the_same_at_the_conduction_band_meV": [177, 0, -174], "mean_distance_from_Pt_to_its_5_nearest_O_Å": [1.975, 1.982, 1.989]}, "charge_0": {"change_in_formation_energy_meV": [97, 0, -97], "mean_distance_from_Pt_to_its_5_nearest_O_Å": [2.048, 2.057, 2.066]}, "charge_-1": {"change_in_formation_energy_meV": [118, 0, -124], "mean_distance_from_Pt_to_its_4_nearest_O_Å": [2.03, 2.037, 2.045]}, "(+1/0)_above_the_valence_band_eV": [1.328, 1.348, 1.366], "(0/-1)_above_the_valence_band_eV": [2.466, 2.444, 2.418]}, "biaxial_strain_on_(0 0 1)": {"strain_%": [-2.0, -1.0, 0.0, 1.0, 2.0], "stress_GPa": [-5.47, -2.64, 0.0, 2.47, 4.77], "volume_change_per_unit_strain": 0.71, "band_gap_eV": [3.303, 3.166, 3.032, 2.904, 2.783], "rise_of_the_valence_top_beyond_its_mean_slope_meV": [0, 0, 0, -1, -5], "charge_+1": {"change_in_formation_energy_meV": [45, 23, 0, -25, -52], "the_same_at_the_conduction_band_meV": [316, 156, 0, -153, -301], "mean_distance_from_Pt_to_its_5_nearest_O_Å": [1.981, 1.982, 1.982, 1.982, 1.983]}, "charge_0": {"change_in_formation_energy_meV": [221, 106, 0, -96, -181], "mean_distance_from_Pt_to_its_5_nearest_O_Å": [2.052, 2.055, 2.057, 2.059, 2.061]}, "charge_-1": {"change_in_formation_energy_meV": [406, 200, 0, -193, -375], "mean_distance_from_Pt_to_its_4_nearest_O_Å": [2.035, 2.037, 2.037, 2.038, 2.038]}, "(+1/0)_above_the_valence_band_eV": [1.523, 1.43, 1.348, 1.277, 1.219], "(0/-1)_above_the_valence_band_eV": [2.63, 2.539, 2.444, 2.347, 2.25]}, "uniaxial_stress_along_[1 0 0]": {"strain_%": [-1.0, 0.0, 1.0], "stress_GPa": [-1.73, 0.0, 1.7], "volume_change_per_unit_strain": 0.24, "band_gap_eV": [3.063, 3.032, 3.002], "charge_+1": {"change_in_formation_energy_meV": [-58, 0, 53], "the_same_at_the_conduction_band_meV": [-27, 0, 23], "mean_distance_from_Pt_to_its_5_nearest_O_Å": [1.982, 1.982, 1.982]}, "charge_0": {"change_in_formation_energy_meV": [-32, 0, 32], "mean_distance_from_Pt_to_its_5_nearest_O_Å": [2.056, 2.057, 2.058]}, "charge_-1": {"change_in_formation_energy_meV": [-12, 0, 10], "mean_distance_from_Pt_to_its_4_nearest_O_Å": [2.037, 2.037, 2.038]}, "(+1/0)_above_the_valence_band_eV": [1.373, 1.348, 1.326], "(0/-1)_above_the_valence_band_eV": [2.465, 2.444, 2.423]}}, "run_times": ["HSE06 relaxation and search for lower states of the perfect supercell, in the DFT code (168 atoms): 39 s on one H100.", "HSE06 relaxation and search for lower states, in the DFT code, 3 runs (168 atoms): 45 to 57 s each on one H200.", "HSE06 relaxations and searches for lower states under strain of the perfect supercell, in the DFT code, 3 runs (168 atoms): 62 to 110 s each on one H200.", "HSE06 relaxations and searches for lower states under strain, in the DFT code, 3 runs (168 atoms): 250 to 376 s each on one H200.", "DD-r²SCAN relaxation and search for lower states of the perfect supercell, in the DFT code (168 atoms): 48 s on one H200.", "DD-r²SCAN relaxation and search for lower states, in the DFT code, 3 runs (168 atoms): 60 to 233 s each on one H200.", "r²SCAN relaxation and search for lower states of the perfect supercell, in the DFT code (168 atoms): 88 s on 16 vCPUs (AMD EPYC).", "r²SCAN relaxation and search for lower states, in the DFT code, 3 runs (168 atoms): 205 to 1,102 s each on 16 vCPUs (AMD EPYC)."]}